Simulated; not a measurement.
{"property": "nucleation of a metal on a surface: a small cluster", "metal": "Ir", "atoms": 2, "substrate": "bare Ge(100), with buckled dimers (p(2×2))", "series": ["Ir clusters on bare Ge(100), with buckled dimers (p(2×2)), by the number of atoms", "Clusters of 2 atoms on bare Ge(100), with buckled dimers (p(2×2)), by the metal", "Clusters of 2 Ir atoms, by the substrate"], "slab": "The slab was cut from the bulk crystal, with 7 atomic layers and an H-capped back. The lowest 2 layers and their H are held. Its cell has 72 atoms. The p(2×2) buckling stands in for the real face's closely related c(4×2).", "method": "Plane-wave PAW DFT, with a dipole correction, a 2×2 k-mesh shifted off Γ and 0.03 eV of Gaussian smearing, from which the energies are extrapolated to none. r²SCAN+rVV10 (cutoff 570 eV) chose the structures. PBEsol (510 eV) and rev-vdW-DF2 (510 eV) relaxed those again wherever they give a value, with no wider search. All are on r²SCAN+rVV10's lattice. HSE06+D3(BJ) (510 eV) gives single points on r²SCAN+rVV10's structures. In the DFT code each final energy had a search for lower electronic states with collinear spins, which doesn't try every magnetic order. There is no spin–orbit, zero-point or thermal term, and no vibrations were calculated. The free atom is in each method's lowest state, which needn't be the real atom's.", "search": "The learned potentials PET-MAD-S v1.6.0 and PET-OMat-S v1.0.0 (with D3) and a third one relaxed 486 random, grown and altered starts, some of them as deep as the lone adatom, and any that split or came within 4.3 Å of its periodic image was dropped. r²SCAN+rVV10 at 450 eV on a 1×1 k-mesh shifted off Γ began to relax 14 of their low structures, and went on with 1, of which 1 had the full settings. A potential also chose some of the relaxations' steps, but every structure here ends on DFT's own forces (at most 0.06 eV/Å, or 0.08 in the other relaxed methods). The lone adatom was relaxed from a structure that another search had found.", "definitions": "On the learned potentials most of this metal's clusters break bonds of this surface, so flat and heaped ones aren't compared. The energies are of the lowest structure that was met by relaxing clusters onto the surface, and include any reaction, so the binding against free atoms is only a lower bound. A positive binding is a gain.", "known_errors": "This method missed our own marks against measurements. In r²SCAN+rVV10, dimers' binding on metals had a median error of 47% (0.09 eV; always guessing the measured median gives 34%), too strong in 6 of 14, with the right sign in 10 of 11 changes over 0.1 eV. Lone atoms' binding, nearly all on metals, had a median error of 26% (0.53 eV; always guessing the measured median gives 15%), too strong in 21 of 26, with the right sign in 48 of 62 changes over 0.1 eV. Whether the flat cluster of six is the lower gave the observed wetting in 50 of 59 pairs, and wrongly said 'wets' in 9 and 'does not wet' in 0, while guessing that metals alone are wetted gets 50. No nitride, silica or passivated face was among these. A search of twice the effort from another seed, on 5 random pairs of this sort, ended over 0.1 eV lower for 3 of 10 structures and as much higher for 1 (by at most 0.6 eV, or 4% of that one's binding against free atoms).", "doubts": ["Some of these results are doubtful; see the notes after them."], "energies_eV": {"binding per atom, against lone adatoms": {"r²SCAN+rVV10": 0.01, "PBEsol": -0.03, "rev-vdW-DF2": 0.01, "HSE06+D3(BJ)": 0.17}, "energy per atom over the bulk metal": {"r²SCAN+rVV10": 0.72, "PBEsol": 0.52, "rev-vdW-DF2": 0.5}, "binding per atom, against free atoms": {"r²SCAN+rVV10": 6.85, "PBEsol": 7.85, "rev-vdW-DF2": 7.21, "HSE06+D3(BJ)": 6.5}}, "agreement_on_the_sign": {"binding per atom, against lone adatoms": "too close to tell, as a value is within 0.04 eV of zero"}, "structures_in_r²SCAN+rVV10": {"surface_cell_ang": [[11.31, 0.0], [0.0, 11.31]], "lowest": {"shape": "a line", "distances_between_neighbours_ang": [2.77], "each_atom's_nearest_in_the_slab_ang": ["Ge 2.28, Ge 2.34, Ge 2.35, Ge 2.42", "Ge 2.40, Ge 2.41, Ge 2.44, Ge 2.52, Ge 2.55"], "heights_over_the_clean_slab's_highest_atom_but_H_ang": [-1.0, -0.65], "slab_bonds_parted": {"Ge–Ge": 6}, "largest_move_of_a_slab_atom_but_H_ang": 3.88, "bader_charge_e": -1.52, "atoms'_Hirshfeld_moments_muB": [0.0, 0.0], "moment_of_the_cell_muB": 0.0, "highest_filled_and_lowest_empty_level_on_the_mesh_from_the_vacuum_eV": [-4.55, -4.35], "binding_within_the_cluster_lifted_off_and_frozen_eV": 2.57, "binding_of_that_frozen_cluster_to_the_slab_eV": 11.14, "distance_to_its_periodic_image_ang": 9.5, "atoms_from_its_middle_ang": ["Ir 0.99 -0.96 -0.17", "Ir -0.99 0.96 0.17"], "nearest_slab_atoms_ang": ["Ge 1.42 -1.44 -2.36", "Ge 1.39 1.32 0.15", "Ge -1.27 -1.42 0.29", "Ge 2.84 -2.51 -0.08", "Ge -1.52 1.50 -2.14", "Ge -3.50 1.03 0.11", "Ge -0.94 3.51 0.14", "Ge -2.73 2.78 1.65", "Ge -3.08 3.18 -1.08"]}}, "states_in_HSE06+D3(BJ)": {"lowest": {"moment_of_the_cell_muB": 0.0, "highest_filled_and_lowest_empty_level_on_the_mesh_from_the_vacuum_eV": [-4.55, -4.12]}, "clean slab": {"band_edges_from_the_vacuum_on_a_2x2_mesh_through_Gamma_eV": [-5.05, -4.41]}}, "lone_adatom": {"binding_against_the_free_atom_eV": {"r²SCAN+rVV10": 6.85, "PBEsol": 7.89, "rev-vdW-DF2": 7.19, "HSE06+D3(BJ)": 6.33}, "in_r²SCAN+rVV10": {"each_atom's_nearest_in_the_slab_ang": ["Ge 2.33, Ge 2.36, Ge 2.45, Ge 2.58, Ge 2.61"], "heights_over_the_clean_slab's_highest_atom_but_H_ang": [-1.32], "slab_bonds_parted": {"Ge–Ge": 6}, "largest_move_of_a_slab_atom_but_H_ang": 3.68, "bader_charge_e": -0.78, "atoms'_Hirshfeld_moments_muB": [0.0], "moment_of_the_cell_muB": 1.0, "highest_filled_and_lowest_empty_level_on_the_mesh_from_the_vacuum_eV": [-4.8, -4.56]}}, "free_atom's_unpaired_electrons": {"r²SCAN+rVV10": 3.0, "PBEsol": 3.0, "rev-vdW-DF2": 3.0, "HSE06+D3(BJ)": 3.0}, "bulk_metal_cohesive_energy_eV": {"r²SCAN+rVV10": 7.58, "PBEsol": 8.38, "rev-vdW-DF2": 7.71}, "clean_slab_in_r²SCAN+rVV10": {"band_edges_from_the_vacuum_on_a_2x2_mesh_through_Gamma_eV": [-4.95, -4.65]}, "notes_on_the_results": {"doubts": ["Under the lone adatom, a slab atom over 4.5 Å away moved by 1.1 Å, so its energy may include a change of the surface itself.", "The lone adatom lies 1.3 Å below the slab's highest atom but H, and so in the surface or a hollow of it.", "Under the lowest cluster, a slab atom over 4.5 Å away moved by 0.4 Å, so its energy may include a change of the surface itself.", "An atom of the lowest cluster lies 1.0 Å below the slab's highest atom but H, and so in the surface or a hollow of it.", "On the learned potentials, bonds of the slab parted under 94% of the clusters of four that were let down on it. Such structures are many, so a lower one may well have been missed, for the lone adatom too."]}, "run_times": ["relaxations with a learned potential, and not DFT, 3 runs (73 to 74 atoms): 7 to 15 s each on one shared H100.", "search for a cluster's structures on the learned potential PET-MAD-S v1.6.0, 2 runs (73 to 74 atoms): 330 to 1,142 s each on 8 vCPUs (AMD EPYC).", "search for a cluster's structures on the learned potential PET-OMat-S v1.0.0, 2 runs (73 to 74 atoms): 445 to 687 s each on 8 vCPUs (AMD EPYC).", "r²SCAN+rVV10 points of a first look at a cluster, in the DFT code, 11 runs (73 to 74 atoms): 111 to 238 s each on 8 vCPUs (AMD EPYC, Intel Xeon).", "r²SCAN+rVV10 points of a first look at a cluster (first steps chosen on PET-MAD-S v1.6.0, corrected to them), in the DFT code, 3 runs (73 to 74 atoms): 167 to 471 s each on 8 vCPUs (AMD EPYC, Intel Xeon).", "r²SCAN+rVV10 points of a first look at a cluster (first steps chosen on PET-OMat-S v1.0.0, corrected to them), in the DFT code, 2 runs (73 to 74 atoms): 263 to 270 s each on 8 vCPUs (Intel Xeon).", "r²SCAN+rVV10 points that relax a cluster (first steps chosen on PET-MAD-S v1.6.0, corrected to them), in the DFT code (74 atoms): 121 s on 8 vCPUs (AMD EPYC).", "r²SCAN+rVV10 points that relax a cluster, with the search for lower states (first steps chosen on PET-MAD-S v1.6.0, corrected to them), in the DFT code (74 atoms): 462 s on 16 vCPUs (AMD EPYC).", "search for a cluster's structures at the lone adatom's depth, on the learned potential PET-MAD-S v1.6.0, 2 runs (74 atoms): 165 to 223 s each on 16 vCPUs (AMD EPYC).", "search for a cluster's structures at the lone adatom's depth, on the learned potential PET-OMat-S v1.0.0, 2 runs (74 atoms): 124 to 158 s each on 16 vCPUs (AMD EPYC).", "r²SCAN+rVV10 points of a first look at a cluster (first steps chosen on PET-MAD-S v1.6.0, corrected to them), in the DFT code, 2 runs (74 atoms): 23 s each on one H100.", "r²SCAN+rVV10 points of a first look at a cluster (first steps chosen on PET-OMat-S v1.0.0, corrected to them), in the DFT code, 3 runs (74 atoms): 19 to 34 s each on one H100.", "PBEsol points that relax a cluster, with the search for lower states (first steps chosen on PET-MAD-S v1.6.0, corrected to them), in the DFT code (74 atoms): 171 s on 16 vCPUs (AMD EPYC).", "rev-vdW-DF2 points that relax a cluster, with the search for lower states (first steps chosen on PET-MAD-S v1.6.0, corrected to them), in the DFT code (74 atoms): 340 s on 16 vCPUs (Intel Xeon).", "HSE06+D3(BJ) single point of a cluster on its slab, with the search for lower states, in the DFT code, 2 runs (73 to 74 atoms): 41 to 48 s each on one H200.", "r²SCAN+rVV10 single points of a cluster lifted off its slab, with the search for lower states, in the DFT code (2 atoms): 450 s on 8 vCPUs (Intel Xeon).", "r²SCAN+rVV10 relaxation of a clean slab (72 atoms): 172 s on 16 vCPUs (AMD EPYC).", "test of whether clusters break a slab's bonds, on the learned potential PET-MAD-S v1.6.0 (76 atoms): 371 s on 4 vCPUs (AMD EPYC).", "test of whether clusters break a slab's bonds, on the learned potential PET-OMat-S v1.0.0 (76 atoms): 163 s on 4 vCPUs (AMD EPYC).", "drawing of a cluster's random starts, 5 runs (73 to 75 atoms): 2 to 5 s each on 4 vCPUs (AMD EPYC).", "r²SCAN+rVV10 points that relax a cluster, in the DFT code, 4 runs (73 atoms): 68 to 240 s each on 8 vCPUs (AMD EPYC, Intel Xeon).", "r²SCAN+rVV10 points that relax a cluster, with the search for lower states, in the DFT code, 2 runs (73 atoms): 449 to 546 s each on 16 vCPUs (AMD EPYC).", "PBEsol relaxation of a clean slab, 2 runs (72 atoms): 30 to 645 s each on 16 vCPUs (AMD EPYC, Intel Xeon).", "PBEsol points that relax a cluster, with the search for lower states, in the DFT code (73 atoms): 362 s on 16 vCPUs (Intel Xeon).", "rev-vdW-DF2 relaxation of a clean slab, 2 runs (72 atoms): 38 to 236 s each on 16 vCPUs (AMD EPYC).", "rev-vdW-DF2 points that relax a cluster, with the search for lower states, in the DFT code (73 atoms): 521 s on 16 vCPUs (Intel Xeon).", "r²SCAN+rVV10 points that relax a cluster, with the search for lower states, in the DFT code (73 atoms): 22 s on one H100.", "PBEsol points that relax a cluster, with the search for lower states, in the DFT code (73 atoms): 36 s on one H100.", "rev-vdW-DF2 points that relax a cluster, with the search for lower states, in the DFT code (73 atoms): 25 s on one H100.", "HSE06+D3(BJ) single point of a cluster on its slab, with the search for lower states, in the DFT code (73 atoms): 46 s on one H100.", "r²SCAN+rVV10 single point of a clean slab, with the search for lower states, in the DFT code (72 atoms): 270 s on 16 vCPUs (Intel Xeon).", "r²SCAN+rVV10 states of a free atom in the DFT code (1 atoms): 242 s on 8 vCPUs (AMD EPYC).", "r²SCAN+rVV10 relaxation of a bulk metal in the DFT code (1 atoms): 12 s on 8 vCPUs (AMD EPYC).", "r²SCAN+rVV10 single point of a clean slab, for its band edges, in the DFT code (72 atoms): 9 s on one H200.", "PBEsol single point of a clean slab, with the search for lower states, in the DFT code (72 atoms): 320 s on 16 vCPUs (Intel Xeon).", "PBEsol states of a free atom in the DFT code (1 atoms): 33 s on 8 vCPUs (AMD EPYC).", "PBEsol relaxation of a bulk metal in the DFT code (1 atoms): 8 s on 8 vCPUs (AMD EPYC).", "rev-vdW-DF2 single point of a clean slab, with the search for lower states, in the DFT code (72 atoms): 114 s on 16 vCPUs (AMD EPYC).", "rev-vdW-DF2 states of a free atom in the DFT code (1 atoms): 81 s on 8 vCPUs (AMD EPYC).", "rev-vdW-DF2 relaxation of a bulk metal in the DFT code (1 atoms): 10 s on 8 vCPUs (AMD EPYC).", "HSE06+D3(BJ) single point of a clean slab, with the search for lower states, in the DFT code (72 atoms): 42 s on one H200.", "HSE06+D3(BJ) states of a free atom in the DFT code (1 atoms): 86 s on 8 vCPUs (AMD EPYC).", "HSE06+D3(BJ) single point of a clean slab, for its band edges, in the DFT code (72 atoms): 19 s on one H200."]}